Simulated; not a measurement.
{"title": "Sb dissolved in Ta₅N₆", "series": ["Guests in Ta₅N₆, between the sites", "Guests in Ta₅N₆, on the N site", "Guests in Ta₅N₆, on the Ta site", "Sb in conducting nitrides, between the sites", "Sb in conducting nitrides, on a metal's site", "Sb in conducting nitrides, on a non-metal's site"], "method": "Plane-wave PAW DFT in our DFT code, in a neutral periodic cell of the ideal crystal, of fixed size, at 0 K, with no zero-point energy or spin–orbit coupling. The learned potential PET-MAD-S 1.6 proposed starting structures, and gives none of the values. r²SCAN relaxed them with quicker settings: a 2×2×1 k-mesh, a smearing of 0.2 eV, coarser grids, larger cores for a host's late metals, and plane waves that fade out around 390 eV. r²SCAN's energies are single points at those structures, on a 7×7×3 mesh (interpolated from a coarser one) with that cutoff at 510 eV and a search for lower electronic and magnetic states, and are extrapolated from a smearing of 0.1 eV to none. PBEsol, RPBE and optB86b-vdW gave single points on the coarse mesh, with spin only where r²SCAN has moments and with those structures stretched to each one's own lattice, and take r²SCAN's correction for the mesh. Tantalum has 13 valence electrons.", "definitions": "A solution energy is that of putting one guest atom in the crystal, and is positive where that costs energy. The guest comes from rhombohedral Sb. A removed host atom joins its own pure element (body-centred cubic Ta; N₂ gas), so energies for different sites aren't for one equilibrium. A relaxation volume is by how much the defect would swell the crystal at a fixed shape (which the bulk modulus also assumes), from the cell's pressure. The strain energy is roughly what that swelling would take off the solution energy, and hasn't been taken off.", "known_errors": "These solution energies haven't been checked against measurements. In tests, a final mesh 1.6 times as dense moved 9 solution energies by 0.03 eV on average (0.9% of their size, and 0.06 eV at most). Cells of twice the size moved 15 solution energies by 0.05 eV on average (1.4% of their size, and 0.19 eV at most). VASP in our DFT code's place moved 9 solution energies by 0.01 eV on average (0.3% of their size, and 0.03 eV at most).", "host": {"name": "Ta₅N₆", "structure": "Nb₅N₆ type, with ordered metal vacancies", "space_group": "P6_3/mcm (193)", "r²SCAN lattice constants, Å": [5.186, 5.186, 10.42], "r²SCAN bulk modulus, GPa": 306, "supercell": "176 sites, at least 10.37 Å from their images", "formation energy, eV per atom": {"r²SCAN": -1.3, "PBEsol": -1.31, "RPBE": -0.93, "optB86b-vdW": -1.3}, "r²SCAN mean Bader charges, e": {"Ta": 2.05, "N": -1.71}}, "sites": {"on the Ta site": {"solution energy, eV": {"against pure Ta": {"r²SCAN": 6.02, "PBEsol": 5.73, "RPBE": 5.5, "optB86b-vdW": 5.76}}, "agreement": "r²SCAN, PBEsol, RPBE and optB86b-vdW put it from 5.50 to 6.02 eV, a spread of 9% of r²SCAN's value.", "in r²SCAN": {"guest's nearest atoms' distances, Å": {"N": [2.18, 2.18, 2.18, 2.18, 2.18, 2.18]}, "guest's Bader charge, e": 2.09, "guest's Bader volume, Å³": 11.4, "guest's moment, μB": 0.0, "relaxation volume, Å³": 7.0, "those distances in the perfect crystal, Å": {"N": [2.13, 2.13, 2.13, 2.13, 2.13, 2.13]}, "guest's distance from the site, Å": 0.0, "largest move of a host atom, Å": 0.08, "strain energy of the fixed cell, eV": 0.02, "atoms around the guest (x y z from it, Å)": "N 0.95 1.45 -1.32; N -1.73 0.09 -1.31; N -0.95 1.45 1.31; N -0.78 -1.55 1.32; N 0.78 -1.55 -1.31; N 1.73 0.10 1.31; Ta -2.66 1.53 0.00; Ta 0.01 -3.07 0.00; Ta 2.66 1.53 0.00; Ta -0.84 1.55 -2.64; Ta -0.92 -1.50 -2.64; Ta 1.76 -0.05 -2.64; Ta -1.76 -0.05 2.64; Ta 0.84 1.55 2.64; Ta 0.92 -1.50 2.64", "each Wyckoff site's energy over the lowest, with the quicker settings, eV": [["4d", 0.0], ["6g", 1.0]]}}, "on the N site": {"solution energy, eV": {"against pure N": {"r²SCAN": 7.44, "PBEsol": 7.12, "RPBE": 6.59, "optB86b-vdW": 7.14}}, "agreement": "r²SCAN, PBEsol, RPBE and optB86b-vdW put it from 6.59 to 7.44 eV, a spread of 11% of r²SCAN's value.", "in r²SCAN": {"guest's nearest atoms' distances, Å": {"N": [2.4, 2.4, 2.46, 2.46, 2.81], "Ta": [2.64, 2.64, 2.74, 2.74]}, "guest's Bader charge, e": 0.24, "guest's Bader volume, Å³": 16.7, "guest's moment, μB": 0.0, "relaxation volume, Å³": 13.6, "those distances in the perfect crystal, Å": {"Ta": [2.13, 2.13, 2.18, 2.18, 2.19], "N": [2.68]}, "guest's distance from the site, Å": 1.52, "largest move of a host atom, Å": 0.19, "strain energy of the fixed cell, eV": 0.09, "atoms around the guest (x y z from it, Å)": "N -1.50 -1.66 0.87; N -1.50 1.66 0.88; N 0.45 -1.62 -1.79; N 0.45 1.62 -1.79; Ta 2.17 1.47 -0.34; Ta 2.17 -1.47 -0.34; Ta 0.30 1.54 2.24; Ta 0.30 -1.54 2.24; N -2.26 0.00 -1.67; Ta -2.22 0.00 2.23; Ta -0.47 3.18 -0.43; Ta -0.47 -3.18 -0.43; Ta 1.23 0.00 -3.11; N 1.18 -3.01 0.87; N 1.18 3.01 0.87; N 2.93 0.00 -1.74"}}, "added, as an interstitial": {"solution energy, eV": {"r²SCAN": 7.36, "PBEsol": 6.75, "RPBE": 7.09, "optB86b-vdW": 6.79}, "agreement": "r²SCAN, PBEsol, RPBE and optB86b-vdW put it from 6.75 to 7.36 eV, a spread of 8% of r²SCAN's value.", "in r²SCAN": {"form": "The guest is on a site of Ta, 0.19 Å from its centre. An atom of Ta (3.3 Å from the guest) lies off the sites, 2.14 Å from an atom of N.", "guest's nearest atoms' distances, Å": {"N": [2.08, 2.12, 2.22, 2.25, 2.31, 2.37]}, "guest's Bader charge, e": 1.94, "guest's Bader volume, Å³": 12.2, "guest's moment, μB": 0.0, "relaxation volume, Å³": 15.8, "atoms around the guest (x y z from it, Å)": "N -0.76 1.39 -1.35; N 0.78 1.42 1.38; N 1.75 -0.30 -1.33; N -1.76 -0.28 1.37; N -0.88 -1.72 -1.26; N 0.91 -1.70 1.37; Ta 0.05 3.00 0.02; Ta 0.95 1.31 -2.67; Ta -0.93 1.33 2.70; Ta -1.73 -0.16 -2.64; Ta 2.68 -1.73 0.05; Ta -2.77 -1.61 0.06; Ta 1.75 -0.14 2.68; Ta 0.16 -3.29 0.03; Ta 0.87 -1.72 -2.68; Ta -0.86 -1.71 2.72", "strain energy of the fixed cell, eV": 0.12}}}, "notes_on_the_results": {"doubts": ["In r²SCAN this ideal crystal would gain by forming vacancies at any chemical potentials, so a real one probably differs from it, and nothing is given for an equilibrium."]}, "run_times": ["r²SCAN relaxation of the perfect supercell, in our DFT code (176 atoms): 78 s on 16 vCPUs (AMD EPYC).", "r²SCAN single points at the full cutoff, on the fine mesh with a search for lower electronic states, and on the coarse mesh, in our DFT code (176 atoms): 936 s on 32 vCPUs (Intel Xeon).", "single points in PBEsol, RPBE, optB86b-vdW, in our DFT code (176 atoms): 136 s on 8 vCPUs (AMD EPYC).", "relaxations of a reference crystal or molecule in each functional, in our DFT code, 8 runs (1 to 22 atoms): 5 to 54 s each on 8 vCPUs (AMD EPYC).", "a search for single sites' forms with the learned potential PET-MAD-S 1.6, which only proposes structures, 2 runs (176 atoms): 210 to 222 s each on 4 vCPUs (AMD EPYC).", "r²SCAN relaxations of one site, in our DFT code, 2 runs (176 atoms): 448 to 546 s each on 8 vCPUs (AMD EPYC 9755, Intel Xeon Platinum 8259CL).", "r²SCAN single points at the full cutoff, on the fine mesh with a search for lower electronic states, and on the coarse mesh, in our DFT code, 9 runs (176 to 177 atoms): 40 to 67 s each on one H100.", "single points in PBEsol, RPBE, optB86b-vdW, in our DFT code, 3 runs (176 to 177 atoms): 12 to 41 s each on one H100.", "a search for forms and paths with the learned potential PET-MAD-S 1.6, which only proposes structures (177 atoms): 8,021 s on 8 vCPUs (Intel Xeon).", "a stretch of the search for the lowest path, which is many r²SCAN relaxations and elastic bands, in our DFT code (177 atoms): 1,043 s on one H100."]}